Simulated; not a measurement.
{"formula": "Ba4YSbO8", "space_group": "Cmmm", "property": "phonon spectrum", "method": {"name": "harmonic phonons by finite displacements in r²SCAN", "program": "Our DFT code for the forces and phonopy 4.13 for the interpolation, with our own scripts for the force constants and sums", "known_error": "In our tests of r²SCAN, 11 of 136 crystals with a measured structure had an imaginary mode, and in 7 crystals whose lowest mode was at 20i to 73i cm⁻¹, VASP's lay within 9 cm⁻¹ of it."}, "notes": ["The force constants are from frozen waves at 6 distinct wavevectors, on a superlattice that is at least 11 Å across.", "The LO–TO splitting is from Born charges and ε∞ found by perturbation theory in our DFT code with r²SCAN.", "The zone's boundary is listed only where a wave doubles the cell.", "The dispersion's lines are in the reciprocal axes of the conventional cell, and run from Γ up to the wave that doubles the primitive cell. A point with * is interpolated, which is least sure for the lowest branches, and can make a real mode imaginary. At ζ = 0 the longitudinal modes have their shift for that direction.", "A negative frequency is an imaginary one.", "Wavevectors q are in the reciprocal axes of the conventional cell. After ≡ comes the shortest equivalent one.", "The values leave out spin–orbit coupling.", "The remaining notes are on the crystal's structure and ground state.", "The gap in r²SCAN is typically 20 to 30% too narrow, by our tests."], "caution": "Some of these results are doubtful; see the notes after them.", "structure": {"cell": {"a": 5.933, "b": 13.514, "c": 5.962}, "sites": [["Ba", "4i", 0, 0.3528, 0], ["Ba", "4j", 0, 0.1482, 0.5], ["Y", "2a", 0, 0, 0], ["Sb", "2c", 0.5, 0, 0.5], ["O", "4i", 0, 0.1661, 0], ["O", "4j", 0, 0.3495, 0.5], ["O", "8o", 0.2616, 0, 0.2672]], "relaxed_in": "r²SCAN", "starting_structure": "a guess, made by putting other elements into another crystal's structure, and relaxing or resizing it with learned potentials"}, "values": {"has_imaginary_modes": true, "most_imaginary_frequency_cm-1": -46, "most_imaginary_at": "Γ", "highest_frequency_cm-1": 744, "optical_frequencies_at_gamma_cm-1": [-46, 33, 61, 68, 87, 87, 100, 105, 109, 117, 119, 125, 143, 150, 152, 159, 172, 192, 204, 205, 221, 227, 260, 260, 269, 338, 348, 349, 353, 356, 392, 424, 462, 503, 516, 589, 630, 632, 744], "frequencies_at_zone_boundary_cm-1": {"q = (1, 0, 0) ≡ (0, 1, 0)": [17, 33, 34, 50, 52, 72, 76, 79, 96, 103, 111, 113, 115, 120, 125, 129, 154, 155, 161, 180, 181, 195, 204, 224, 228, 256, 265, 268, 347, 350, 354, 355, 393, 394, 459, 463, 545, 580, 589, 630, 632, 744], "q = (1/2, 1/2, 0)": [28, 37, 64, 67, 81, 83, 85, 90, 105, 105, 118, 119, 127, 131, 141, 148, 155, 160, 176, 190, 191, 215, 221, 236, 241, 252, 283, 287, 335, 350, 357, 359, 389, 415, 450, 477, 480, 516, 576, 638, 714, 735], "q = (0, 0, 1/2)": [50, 64, 64, 71, 76, 81, 82, 90, 92, 94, 111, 116, 121, 137, 149, 154, 156, 163, 181, 197, 201, 204, 217, 232, 244, 267, 275, 288, 337, 348, 352, 352, 397, 415, 427, 478, 489, 503, 570, 644, 718, 734], "q = (1, 0, 1/2) ≡ (0, 1, 1/2)": [55, 62, 65, 67, 82, 86, 88, 92, 109, 115, 121, 125, 125, 131, 134, 150, 154, 156, 162, 183, 184, 210, 212, 236, 248, 252, 275, 286, 338, 350, 365, 379, 380, 395, 443, 481, 494, 519, 570, 644, 714, 730], "q = (1/2, 1/2, 1/2)": [69, 72, 75, 76, 79, 84, 90, 96, 101, 108, 114, 118, 123, 123, 148, 149, 152, 196, 206, 212, 212, 214, 226, 226, 229, 263, 274, 282, 337, 345, 369, 382, 389, 414, 458, 468, 482, 515, 624, 634, 702, 714]}, "dispersion_cm-1": {"(ζ, 0, 0)": {"ζ = 0": [-46, 0, 0, 0, 33, 68, 74, 87, 87, 100, 109, 117, 119, 125, 143, 148, 152, 157, 159, 172, 192, 204, 205, 227, 243, 259, 269, 304, 338, 349, 353, 356, 392, 422, 424, 462, 503, 516, 589, 630, 695, 744], "ζ = 1/2*": [28, 37, 63, 70, 80, 80, 89, 91, 92, 117, 118, 125, 127, 128, 129, 151, 160, 163, 174, 182, 204, 207, 219, 234, 243, 258, 283, 287, 335, 348, 350, 369, 393, 411, 435, 484, 487, 512, 576, 638, 714, 735], "ζ = 1": [17, 33, 34, 50, 52, 72, 76, 79, 96, 103, 111, 113, 115, 120, 125, 129, 154, 155, 161, 180, 181, 195, 204, 224, 228, 256, 265, 268, 347, 350, 354, 355, 393, 394, 459, 463, 545, 580, 589, 630, 632, 744]}, "(0, ζ, 0)": {"ζ = 0": [-46, 0, 0, 0, 33, 61, 68, 87, 87, 100, 105, 109, 117, 119, 125, 150, 152, 159, 172, 178, 192, 204, 205, 221, 227, 259, 260, 269, 348, 349, 353, 356, 392, 416, 462, 463, 516, 589, 597, 630, 632, 744], "ζ = 1/2*": [-30, 28, 31, 39, 51, 65, 71, 83, 83, 105, 106, 107, 115, 125, 129, 131, 143, 170, 172, 172, 185, 201, 205, 223, 227, 258, 263, 268, 348, 349, 354, 355, 385, 416, 453, 466, 529, 589, 590, 630, 632, 744], "ζ = 1": [17, 33, 34, 50, 52, 72, 76, 79, 96, 103, 111, 113, 115, 120, 125, 129, 154, 155, 161, 180, 181, 195, 204, 224, 228, 256, 265, 268, 347, 350, 354, 355, 393, 394, 459, 463, 545, 580, 589, 630, 632, 744]}, "(0, 0, ζ)": {"ζ = 0": [-46, 0, 0, 0, 61, 68, 80, 87, 87, 100, 105, 109, 119, 125, 143, 150, 150, 152, 159, 179, 192, 204, 205, 221, 243, 260, 269, 310, 338, 348, 353, 356, 392, 418, 424, 462, 503, 516, 589, 632, 694, 744], "ζ = 1/4*": [34, 42, 51, 62, 68, 72, 84, 86, 90, 94, 111, 115, 116, 135, 143, 145, 152, 156, 175, 192, 195, 196, 213, 224, 252, 255, 280, 297, 341, 343, 354, 354, 394, 417, 425, 468, 503, 505, 579, 639, 704, 740], "ζ = 1/2": [50, 64, 64, 71, 76, 81, 82, 90, 92, 94, 111, 116, 121, 137, 149, 154, 156, 163, 181, 197, 201, 204, 217, 232, 244, 267, 275, 288, 337, 348, 352, 352, 397, 415, 427, 478, 489, 503, 570, 644, 718, 734]}}, "density_of_states": {"bin_width_cm-1": 40, "percent_of_modes": [1, 12, 15, 13, 8, 10, 6, 2, 7, 5, 3, 4, 4, 1, 2, 3, 1, 2, 2], "percent_imaginary": 0.2}, "mean_frequency_cm-1": null, "zero_point_energy_meV_per_atom": null, "vibrational_entropy_J_per_K_mol_atoms": null, "isochoric_heat_capacity_J_per_K_mol_atoms": null}, "ground_state": {"method": "r²SCAN", "program": "our DFT code", "energy_above_hull_meV_per_atom": 0, "magnetic_order": "none"}, "notes_on_the_results": {"notes": ["There are imaginary modes at 1 of the 6 wavevectors that were calculated. The lowest calculated mode is 46i cm⁻¹ at Γ. It has 63% of its kinetic energy on O and 37% on Ba, and moves the atoms mostly along c. O moves furthest. So the crystal would distort at 0 K, unless zero-point motion prevents it. Heat can make such a structure stable, which harmonic phonons can't show.", "The optical frequencies at Γ are without the shift of the longitudinal modes, which takes none above the highest.", "The sums over the modes don't count as values, since they need every mode to be real. With every imaginary mode, which is 0.2% of all, taken as a real one of the same size, the sums over the zone give a mean frequency of 260 cm⁻¹, a zero-point energy of 48.4 meV per atom, and at 298 K an entropy of 28.1 and a heat capacity of 21.2 J/(K·mol of atoms). The lowest gap in the spectrum runs from 310 to 335 cm⁻¹."]}, "run_times": {"this_property": ["Our DFT code, r²SCAN single point, 17 runs (14 atoms, 48 k-points): 16 to 24 s each on 4 vCPUs (AMD EPYC), summing to 5.7 min.", "Our DFT code, r²SCAN single point, 48 runs (28 atoms, 24 k-points): 10 to 20 s each on 16 vCPUs, summing to 11 min.", "Our DFT code, r²SCAN DFPT permittivity and Born charges with their ground state (14 atoms, 36 k-points, further k-points of its own for the field's response): 16 s on 16 vCPUs (AMD EPYC).", "phonopy, phonon spectrum and thermal properties from given force constants (14 atoms): 3 s on 4 vCPUs (AMD EPYC).", "phonopy, phonon density of states from given force constants (14 atoms): 2 s on 4 vCPUs (AMD EPYC).", "phonopy, phonon dispersion from given force constants (14 atoms): 1 s on 4 vCPUs (AMD EPYC).", "Together these used 3.5 vCPU-hours."]}}